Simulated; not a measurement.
{"material": "F-43m HfPdSn(100) on P4/nmm PbClF(001)", "family": "junctions of semiconductors and insulators", "design": {"substrate": "PbClF", "film": "HfPdSn", "fit": 1}, "method": "One abrupt interface between two stoichiometric slabs in vacuum, at 0 K, with the film strained to the substrate. Indices are on the axes of each space group's standard setting. Each crystal was relaxed beforehand in r²SCAN+rVV10 in VASP. The learned potential PET-MAD ranked its faces and endings, and with D3 chose the arrangement, and but for magnetic metals and some other magnets set the film's thinning and inner displacements and each slab's far face, which DFT holds as they are. r²SCAN+rVV10 in our DFT code (PAW, 480 eV, dipole correction) relaxed up to 6 Å on each side of the interface, and the same atoms of each slab alone, for up to three pairs of endings. The values are those of the pair with the highest work of separation less the cost of its two cuts, which is the potential's less what the bare slabs gain in DFT. Band edges are those of the unstrained bulk crystals in HSE06, plus any spin–orbit shift, lined up by the atoms' potentials in each slab's middle, and followed to the interface along any field there. The spin–orbit shifts of PbClF are HSE06's own, on that build. They're how far the whole zone's edges move, against the mean potential, when the coupling is turned on. The spin–orbit shifts of HfPdSn are from r²SCAN in VASP.", "check_against_measurements": {"summary": "The valence offsets were compared with published measurements on 103 pairs, whatever face was measured, and the conduction offsets on 40, many of them derived from measured gaps. They were 0.91 and 0.93 eV off (root mean square). Half of the valence offsets were within 0.38 eV, but 19 missed by over 1 eV, and the worst by 3.9 eV. Sorted afterwards, those with a face that is said to be made neutral by a partly filled plane, or with a warning of a field, did no better than predicting no change, and those with a gap of over 6 eV were about 1.2 eV off. The work and the dipole are unchecked. About a fifth of the library was added after this comparison: most of its magnets, ordered alloys and semimetals, every crystal of over 24 atoms, and those with Pr, Nd or a noble gas.", "properties": {"valence offset": {"bar": "missed, with a mean error in a change of 0.92 eV, against a bar of 0.35 and 1.76 for predicting no change", "least_change_taken_as_resolved": "0.95 eV"}, "conduction offset": {"bar": "missed, with a mean error in a change of 0.70 eV, against a bar of 0.35 and 1.42 for predicting no change", "least_change_taken_as_resolved": "0.95 eV"}}}, "known_limit": "Our DFT code often warns that a k-mesh, which is shifted off Γ, lacks the crystal's symmetry. For 107 bulk crystals with that warning, the HSE06 gaps were within 0.1 eV of VASP's. Its effect on the slabs is untested.", "warnings": ["Nothing tests how far the two crystals would react in time, or whether this interface could be grown. Other faces, endings or oxygen contents can give very different values."], "caution": "Some of these results are doubtful; see the notes after them.", "substrate": {"formula": "PbClF", "space_group": "P4/nmm", "lattice_lengths_A": [4.088, 4.088, 7.194], "face": "(001)", "cells_in_the_ending": 1, "outer_planes_before_relaxing": "Cl, Pb at 1.0 Å, F₂ at 2.5 Å", "on_the_relaxed_bare_face": "each element's outermost atom lies at a depth of 0.0 Å for Cl, 1.1 Å for Pb and 2.6 Å for F", "hse06_gap_eV": 4.19, "r2scan_rvv10_gap_without_spin_orbit_coupling_eV": 3.88, "spin_orbit_coupling_included": true, "bare_ionisation_energy_eV": 8.15, "bare_electron_affinity_eV": 3.96}, "film": {"formula": "HfPdSn", "space_group": "F-43m", "lattice_lengths_A": [6.301, 6.301, 6.301], "face": "(100)", "cells_in_the_ending": 2, "outer_planes_before_relaxing": "Pd, Hf₂Sn₂ at 1.6 Å", "on_the_relaxed_bare_face": "each element's outermost atom lies at a depth of 0.0 Å for Pd, 1.1 Å for Sn and 1.3 Å for Hf", "note": "The lattice lengths are the unstrained crystal's, and the bare levels the strained film's.", "hse06_gap_eV": 0.58, "r2scan_rvv10_gap_without_spin_orbit_coupling_eV": 0.48, "spin_orbit_coupling_included": true, "bare_ionisation_energy_eV": 4.6, "bare_electron_affinity_eV": 4.02}, "fit": "4 cells of HfPdSn(100) on 5 of PbClF(001), with [01-1] along [120], in 83.5 Å² and 174 atoms; the film is strained by +2.6% and +2.6% in the plane and −2.1% along its normal", "values": {"valence_offset_eV": 3.03, "conduction_offset_eV": -0.57, "work_of_separation_J_per_m2": 0.63, "shortest_distance_across_A": 2.45, "interface_dipole_eV": -0.51, "alignment": "straddling (type I), with the lower conduction edge in HfPdSn and the higher valence edge in HfPdSn"}, "standard_errors": {}, "definitions": {"valence_offset_eV": "The film's valence edge less the substrate's.", "conduction_offset_eV": "The film's conduction edge less the substrate's.", "work_of_separation_J_per_m2": "The energy to part the interface into two relaxed slabs, with the film still strained.", "shortest_distance_across_A": "The shortest distance between an atom of the substrate and one of the film.", "interface_dipole_eV": "How far joining raises the film's levels against the substrate's, from where a common vacuum level puts them."}, "search": ["the learned potential PET-MAD, with D3's dispersion, relaxed 32 placings, and has a work of separation of 0.72 J/m² for this one", "PbClF ends, before relaxing and in one cell of its face, in Cl, Pb at 1.0 Å, F₂ at 2.5 Å", "HfPdSn(100) is made neutral by a partly filled outer plane, and ends, before relaxing and in 2 cells of its face, in Pd, Hf₂Sn₂ at 1.6 Å"], "other_endings": [], "bonding": "shortest distance across 2.45 Å (Hf–Cl, the film's atom first); contacts within 1.17 times their covalent radii and 0.7 Å of both atoms' shortest: Hf–Cl 3.6 per nm² at 2.45–2.56 Å, Pd–Cl 1.2 per nm² at 2.57 Å, Pd–Pb 3.6 per nm² at 2.91–3.23 Å", "structure": {"cell_A": [[4.088, 8.175, 0.0], [-8.175, 4.088, 0.0], [0.0, 0.0, 56.0]], "symbols": "Cl Pb F F Pb Cl Cl Pb F F Pb Cl Cl Pb F F Pb Cl Cl Pb F F Pb Cl Cl Pb F F Pb Cl Cl Pb F F Pb Cl Cl Pb F F Pb Cl Cl Pb F F Pb Cl Cl Pb F F Pb Cl Cl Pb F F Pb Cl Cl Pb F F Pb Cl Cl Pb F F Pb Cl Cl Pb F F Pb Cl Cl Pb F F Pb Cl Cl Pb F F Pb Cl Pd Hf Sn Hf Sn Pd Pd Hf Sn Hf Sn Pd Pd Hf Sn Hf Sn Pd Pd Hf Sn Hf Sn Pd Pd Hf Sn Hf Sn Pd Pd Hf Sn Hf Sn Pd Pd Hf Sn Hf Sn Pd Pd Hf Sn Hf Sn Pd Pd Hf Sn Hf Sn Pd Pd Hf Sn Hf Sn Pd Pd Hf Sn Hf Sn Pd Pd Hf Sn Hf Sn Pd Pd Hf Sn Hf Sn Pd Pd Hf Sn Hf Sn Pd", "substrate_atoms": 90, "positions_from_the_learned_potential_A": [[-2.04, 4.09, 6.81], [-4.09, 6.12, 7.9], [-4.09, 4.09, 9.4], [-2.04, 6.14, 9.39], [-2.04, 4.09, 10.88], [-4.09, 6.13, 11.95], [-2.04, 4.09, 14.09], [-4.09, 6.13, 15.13], [-4.09, 4.09, 16.61], [-2.04, 6.13, 16.61], [-2.04, 4.09, 18.09], [-4.09, 6.13, 19.14], [-2.04, 4.09, 21.28], [-4.2, 6.16, 22.17], [-4.0, 3.99, 23.85], [-2.01, 6.1, 23.74], [-2.01, 4.14, 25.16], [-4.13, 6.03, 26.15], [-2.04, 8.18, 6.81], [-4.09, 10.21, 7.9], [-4.09, 8.18, 9.4], [-2.04, 10.22, 9.39], [-2.04, 8.18, 10.88], [-4.09, 10.22, 11.95], [-2.04, 8.18, 14.09], [-4.09, 10.22, 15.13], [-4.09, 8.18, 16.61], [-2.04, 10.22, 16.61], [-2.04, 8.18, 18.09], [-4.09, 10.22, 19.14], [-2.04, 8.18, 21.28], [-4.17, 10.3, 22.3], [-4.21, 8.21, 23.63], [-2.03, 10.29, 23.7], [-2.25, 8.21, 24.82], [-3.95, 9.79, 26.81], [-6.13, 4.09, 6.81], [-0.01, 2.04, 7.9], [0.0, 0.01, 9.4], [-6.13, 6.14, 9.39], [-6.13, 4.09, 10.88], [-0.0, 2.04, 11.95], [-6.13, 4.09, 14.09], [-0.0, 2.04, 15.13], [0.0, 0.0, 16.61], [-6.13, 6.13, 16.61], [-6.13, 4.09, 18.09], [-0.0, 2.04, 19.14], [-6.13, 4.09, 21.28], [-0.01, 2.04, 22.44], [-4.05, 12.24, 23.89], [-6.16, 5.97, 23.78], [-6.08, 4.11, 25.14], [0.42, 1.65, 26.98], [-6.13, 8.18, 6.81], [-0.01, 6.12, 7.9], [0.0, 4.09, 9.4], [2.05, 6.14, 9.39], [2.04, 4.09, 10.88], [0.0, 6.13, 11.95], [2.04, 4.09, 14.09], [0.0, 6.13, 15.13], [-0.0, 4.09, 16.61], [2.04, 6.13, 16.61], [2.04, 4.09, 18.09], [0.0, 6.13, 19.14], [2.04, 4.09, 21.28], [0.14, 6.15, 22.44], [0.04, 4.11, 23.9], [2.01, 6.14, 24.13], [1.85, 4.37, 25.92], [-1.19, 7.13, 27.21], [2.05, 8.18, 6.81], [-0.01, 10.21, 7.9], [0.0, 8.18, 9.4], [-2.04, 2.05, 9.39], [2.04, 8.18, 10.88], [0.0, 10.22, 11.95], [2.04, 8.18, 14.09], [0.0, 10.22, 15.13], [-0.0, 8.18, 16.61], [-2.04, 2.04, 16.61], [2.04, 8.18, 18.09], [0.0, 10.22, 19.14], [2.04, 8.18, 21.28], [-3.98, 2.02, 22.27], [-0.01, 8.18, 23.91], [-2.01, 2.17, 23.89], [2.07, 7.9, 26.06], [-3.41, 2.47, 27.09], [-2.13, 5.34, 49.19], [-1.1, 7.4, 47.92], [1.79, 8.49, 48.16], [-3.16, 3.27, 47.92], [-1.95, 10.36, 48.16], [-1.11, 2.27, 46.45], [-5.19, 4.32, 46.44], [-2.12, 10.45, 44.94], [-3.15, 3.3, 44.91], [-4.18, 6.36, 44.94], [-7.24, 5.33, 44.91], [-2.13, 5.34, 43.4], [-0.08, 9.43, 43.4], [-1.1, 7.38, 41.86], [-4.17, 6.36, 41.86], [-3.15, 3.29, 41.86], [-2.13, 10.45, 41.86], [-1.1, 2.27, 40.32], [-5.19, 4.32, 40.32], [-2.13, 10.45, 38.77], [-3.15, 3.29, 38.77], [1.96, 8.4, 38.77], [-1.1, 7.38, 38.77], [-2.13, 5.34, 37.23], [-0.08, 9.43, 37.23], [-1.1, 7.38, 35.69], [-4.17, 6.36, 35.69], [-3.15, 3.29, 35.69], [-0.08, 4.32, 35.69], [-1.1, 2.27, 34.15], [-5.19, 4.32, 34.15], [-0.09, 4.32, 32.6], [-3.14, 3.3, 32.62], [-4.19, 6.37, 32.62], [-7.24, 5.34, 32.6], [-2.15, 5.34, 31.09], [-0.05, 9.42, 31.12], [-7.37, 5.4, 29.48], [1.98, 8.36, 29.51], [-3.02, 3.18, 29.54], [-2.12, 10.41, 29.53], [-5.14, 4.35, 28.25], [-4.17, 11.47, 49.19], [-7.23, 5.36, 47.92], [-4.34, 6.44, 48.16], [-5.2, 9.4, 47.92], [0.09, 4.23, 48.16], [-3.15, 8.41, 46.45], [0.94, 6.36, 46.44], [-0.08, 4.31, 44.94], [-5.19, 9.43, 44.91], [1.96, 8.41, 44.94], [-1.11, 7.38, 44.91], [-4.17, 11.47, 43.4], [-6.21, 7.38, 43.4], [-7.24, 5.34, 41.86], [1.96, 8.4, 41.86], [-5.19, 9.43, 41.86], [-0.08, 4.32, 41.86], [-3.15, 8.4, 40.32], [0.94, 6.36, 40.32], [-0.08, 4.32, 38.77], [-5.19, 9.43, 38.77], [-4.17, 6.36, 38.77], [-7.24, 5.34, 38.77], [-4.17, 11.47, 37.23], [-6.21, 7.38, 37.23], [-7.24, 5.34, 35.69], [1.96, 8.4, 35.69], [-5.19, 9.43, 35.69], [-2.13, 10.45, 35.69], [-3.15, 8.4, 34.15], [0.94, 6.36, 34.15], [-2.12, 10.44, 32.63], [-5.19, 9.42, 32.58], [1.98, 8.39, 32.62], [-1.11, 7.38, 32.64], [-4.16, 11.46, 31.07], [-6.24, 7.4, 31.05], [-1.23, 7.44, 29.62], [-4.15, 6.5, 29.52], [-5.02, 9.4, 29.37], [-0.16, 4.23, 29.46], [1.04, 6.21, 28.1]], "relaxed_positions_A": [[-2.04, 4.09, 6.81], [-4.09, 6.12, 7.9], [-4.09, 4.09, 9.4], [-2.04, 6.14, 9.39], [-2.04, 4.09, 10.88], [-4.09, 6.13, 11.95], [-2.04, 4.09, 14.09], [-4.09, 6.13, 15.13], [-4.09, 4.09, 16.61], [-2.04, 6.13, 16.61], [-2.04, 4.09, 18.09], [-4.09, 6.13, 19.14], [-2.04, 4.09, 21.28], [-4.17, 6.17, 22.23], [-3.96, 4.0, 23.85], [-1.96, 6.1, 23.73], [-1.99, 4.18, 25.19], [-4.06, 6.14, 26.0], [-2.04, 8.18, 6.81], [-4.09, 10.21, 7.9], [-4.09, 8.18, 9.4], [-2.04, 10.22, 9.39], [-2.04, 8.18, 10.88], [-4.09, 10.22, 11.95], [-2.04, 8.18, 14.09], [-4.09, 10.22, 15.13], [-4.09, 8.18, 16.61], [-2.04, 10.22, 16.61], [-2.04, 8.18, 18.09], [-4.09, 10.22, 19.14], [-2.04, 8.18, 21.28], [-4.13, 10.33, 22.31], [-4.18, 8.24, 23.59], [-2.0, 10.34, 23.67], [-2.24, 8.25, 24.85], [-3.93, 10.08, 26.43], [-6.13, 4.09, 6.81], [-0.01, 2.04, 7.9], [0.0, 0.01, 9.4], [-6.13, 6.14, 9.39], [-6.13, 4.09, 10.88], [0.0, 2.04, 11.95], [-6.13, 4.09, 14.09], [0.0, 2.04, 15.13], [0.0, 0.0, 16.61], [-6.13, 6.13, 16.61], [-6.13, 4.09, 18.09], [0.0, 2.04, 19.14], [-6.13, 4.09, 21.28], [0.0, 2.06, 22.45], [-4.03, 12.27, 23.88], [-6.16, 5.99, 23.75], [-6.06, 4.14, 25.15], [0.43, 1.62, 27.03], [-6.13, 8.18, 6.81], [-0.01, 6.12, 7.9], [0.0, 4.09, 9.4], [2.05, 6.14, 9.39], [2.04, 4.09, 10.88], [0.0, 6.13, 11.95], [2.04, 4.09, 14.09], [0.0, 6.13, 15.13], [0.0, 4.09, 16.61], [2.04, 6.13, 16.61], [2.04, 4.09, 18.09], [0.0, 6.13, 19.14], [2.04, 4.09, 21.28], [0.12, 6.16, 22.41], [0.07, 4.14, 23.92], [1.98, 6.16, 24.1], [1.91, 4.35, 25.87], [-1.12, 7.12, 27.16], [2.05, 8.18, 6.81], [-0.01, 10.21, 7.9], [0.0, 8.18, 9.4], [-2.04, 2.05, 9.39], [2.04, 8.18, 10.88], [0.0, 10.22, 11.95], [2.04, 8.18, 14.09], [0.0, 10.22, 15.13], [0.0, 8.18, 16.61], [-2.04, 2.04, 16.61], [2.04, 8.18, 18.09], [0.0, 10.22, 19.14], [2.04, 8.18, 21.28], [-3.95, 2.02, 22.33], [0.04, 8.18, 23.9], [-1.99, 2.2, 23.9], [2.05, 7.83, 25.94], [-3.44, 2.52, 27.07], [-2.19, 5.28, 49.22], [-1.16, 7.34, 47.95], [1.73, 8.43, 48.2], [-3.23, 3.21, 47.95], [-2.02, 10.3, 48.2], [-1.17, 2.21, 46.48], [-5.26, 4.26, 46.48], [-2.19, 10.39, 44.98], [-3.21, 3.24, 44.95], [-4.24, 6.3, 44.98], [-7.3, 5.27, 44.95], [-2.19, 5.28, 43.43], [-0.15, 9.37, 43.43], [-1.17, 7.32, 41.89], [-4.24, 6.3, 41.89], [-3.21, 3.23, 41.89], [-2.19, 10.39, 41.89], [-1.17, 2.21, 40.35], [-5.26, 4.26, 40.35], [-2.19, 10.39, 38.81], [-3.21, 3.23, 38.81], [1.9, 8.34, 38.81], [-1.17, 7.32, 38.81], [-2.19, 5.28, 37.27], [-0.15, 9.37, 37.27], [-1.17, 7.32, 35.73], [-4.24, 6.3, 35.73], [-3.21, 3.23, 35.73], [-0.15, 4.26, 35.73], [-1.17, 2.21, 34.18], [-5.26, 4.26, 34.18], [-0.16, 4.26, 32.64], [-3.21, 3.24, 32.64], [-4.25, 6.3, 32.64], [-7.3, 5.28, 32.64], [-2.21, 5.29, 31.11], [-0.13, 9.36, 31.13], [-7.41, 5.32, 29.53], [1.91, 8.31, 29.54], [-3.17, 3.15, 29.53], [-2.24, 10.3, 29.56], [-5.3, 4.26, 28.29], [-4.23, 11.41, 49.22], [-7.29, 5.3, 47.95], [-4.4, 6.38, 48.2], [-5.27, 9.34, 47.95], [0.02, 4.17, 48.2], [-3.22, 8.35, 46.48], [0.87, 6.3, 46.48], [-0.14, 4.25, 44.98], [-5.26, 9.37, 44.95], [1.89, 8.35, 44.98], [-1.17, 7.32, 44.95], [-4.24, 11.41, 43.43], [-6.28, 7.32, 43.43], [-7.3, 5.28, 41.89], [1.9, 8.34, 41.89], [-5.26, 9.37, 41.89], [-0.15, 4.26, 41.89], [-3.21, 8.34, 40.35], [0.87, 6.3, 40.35], [-0.15, 4.26, 38.81], [-5.26, 9.37, 38.81], [-4.24, 6.3, 38.81], [-7.3, 5.28, 38.81], [-4.24, 11.41, 37.27], [-6.28, 7.32, 37.27], [-7.3, 5.28, 35.73], [1.9, 8.34, 35.73], [-5.26, 9.37, 35.73], [-2.19, 10.39, 35.73], [-3.21, 8.34, 34.18], [0.87, 6.3, 34.18], [-2.18, 10.39, 32.65], [-5.26, 9.36, 32.63], [1.91, 8.34, 32.65], [-1.17, 7.32, 32.66], [-4.23, 11.41, 31.13], [-6.31, 7.32, 31.11], [-1.23, 7.36, 29.59], [-4.21, 6.42, 29.53], [-5.17, 9.33, 29.52], [-0.2, 4.21, 29.51], [1.07, 6.14, 28.08]], "largest_force_eV_per_A": 0.079}, "notes_on_the_results": {"warnings": ["HfPdSn's bare levels, and so the dipole, are those of its partly filled plane, and may be far from a real surface's. So may the line-up, where the crystals hardly bond.", "The joined cell has rearranged, moving an atom of Cl in PbClF by 1.7 Å, and another search could end elsewhere.", "The comparison with measurements had no search of the whole zone, and took every spin–orbit shift from r²SCAN, so it doesn't test how the edges of PbClF are found here."]}, "run_times": ["structure search with the learned potential PET-MAD and D3 (174 atoms): 457 s on 16 vCPUs (AMD EPYC).", "r²SCAN+rVV10 potentials and edges of a bulk crystal in our DFT code, 2 runs (3 to 6 atoms): 6 to 12 s each on 16 vCPUs (AMD EPYC, Intel Xeon).", "HSE06 band edges of a bulk crystal in our DFT code, 2 runs (3 to 6 atoms): 7 to 8 s each on 16 vCPUs (AMD EPYC).", "r²SCAN+rVV10 relaxation of a slab in our DFT code, 3 runs (84 to 174 atoms): 48 to 744 s each on 16 vCPUs (AMD EPYC, Intel Xeon).", "r²SCAN+rVV10 single point of a slab in our DFT code, 3 runs (84 to 174 atoms): 21 to 170 s each on 16 vCPUs (AMD EPYC, Intel Xeon).", "HSE06 band edges of PbClF, at listed points and over the zone, in our DFT code (6 atoms): 9 s on 16 vCPUs (AMD EPYC).", "HSE06 band edges of PbClF over the zone, without and with spin–orbit coupling, each started from r²SCAN, in our DFT code (6 atoms): 44 s on 16 vCPUs (Intel Xeon).", "HSE06 band edges of HfPdSn, at listed points and over the zone, in our DFT code (3 atoms): 15 s on 16 vCPUs (AMD EPYC)."]}